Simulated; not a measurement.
{"series": "Selective deposition: MoO₂Cl₂ [dichlorodioxomolybdenum] on a layer of PhPO₃H₂ [phenylphosphonic acid] on each surface", "what_changes": "the surface", "about": "These values are gathered from the members' own records, and the series may have further members that aren't given here. A pair of members is compared in the methods that have both. The methods disagree on it if two put it in opposite orders, each by more than any stated margin, and it's otherwise too close to tell if one is within that margin. Signs are counted likewise. A percentage is null where the mean size is within the margin. Agreement between methods doesn't show that they're right.", "quantities": [{"quantity": "the whole precursor's adsorption energy on the full layer, in eV", "methods_and_checks": ["Plane-wave PAW DFT on slabs in the DFT code. Learned potentials proposed the structures, r²SCAN+rVV10 converged them, and any other method is a single point on those. Energies have no zero-point terms. Each member has the fastest of its searched reactions, by transition-state theory at 250 °C and 10 Pa, so the sort can change along the series. A product can fall back until its by-product leaves, or until a further step uses it up, which is assumed to take a second. An H atom that splits off an arriving molecule on a metal is assumed not to return. The layer is one packing in a small periodic cell, on an ideal slab, and a missing molecule repeats in every cell. A real layer has a range of gaps, and boundaries and dirt, and can spread aside to make room. A co-reactant can also change it, as by hydrolysing a silane's remaining ligands. So these numbers don't say whether a real film grows. No barrier in a layer has been checked against a measurement. Forty cases on layers were searched again, from another seed and with twice the effort. In r²SCAN+rVV10, 76 bound states moved by 0.06 eV on average (5% of the binding), and three were lower by 0.2 to 0.9 eV. 126 reactions' tops moved by 0.15 eV (13% of their mean distance from the gas's level): 12 were lower by 0.2 to 1.3 eV, and 14 higher by 0.2 to 1.0. So the fastest rate at 250 °C moved over a hundredfold on 17 of 75 faces. Both searches share their potentials and their rules for sites, and can miss the same path. These are calculated steps on ideal slabs, and no forecast of whether or where a film grows, even where the methods agree. A rule that we built on such steps called 22 of 50 published cases of selective deposition rightly (44%), where always saying “no selectivity” gets 25."], "members": [{"member": "amorphous Al₂O₃ with 7.2 OH per nm²", "r²SCAN+rVV10": -0.48, "rev-vdW-DF2": -0.3, "optB88-vdW": -0.54, "HSE06-D3(BJ)": -0.6, "ωB97M-V": -0.53}, {"member": "amorphous SiO₂ with 4.1 OH per nm²", "r²SCAN+rVV10": -1.12, "rev-vdW-DF2": -0.91, "optB88-vdW": -1.16, "HSE06-D3(BJ)": -1.22, "ωB97M-V": -1.26}, {"member": "bare Mo(110)", "r²SCAN+rVV10": -2.62, "rev-vdW-DF2": -2.06, "optB88-vdW": -2.31}, {"member": "bare TiN(100)", "note": "It's held by a transfer of charge, with no bond, and so this depends on its coverage.", "r²SCAN+rVV10": -0.86, "rev-vdW-DF2": -0.69, "optB88-vdW": -0.88}], "agreement": {"margin": 0.1, "all methods": {"on_each_member's_sign": {"agree": 4, "disagree": 0}, "on_each_pair's_order": {"agree": 6, "disagree": 0}}, "rev-vdW-DF2 against r²SCAN+rVV10": {"on_each_member's_sign": {"agree": 4, "disagree": 0}, "on_each_pair's_order": {"agree": 6, "disagree": 0}, "mean_difference": 0.28, "mean_absolute_difference_as_percent_of_the_mean_size": 22.0, "mean_absolute_difference_in_changes_between_members_as_percent_of_their_mean_size": 18.0}, "optB88-vdW against r²SCAN+rVV10": {"on_each_member's_sign": {"agree": 4, "disagree": 0}, "on_each_pair's_order": {"agree": 6, "disagree": 0}, "mean_difference": 0.0475, "mean_absolute_difference_as_percent_of_the_mean_size": 8.5, "mean_absolute_difference_in_changes_between_members_as_percent_of_their_mean_size": 16.9}, "HSE06-D3(BJ) against r²SCAN+rVV10": {"on_each_member's_sign": {"agree": 2, "disagree": 0}, "on_each_pair's_order": {"agree": 1, "disagree": 0}, "mean_difference": -0.11, "mean_absolute_difference_as_percent_of_the_mean_size": 13.7, "mean_absolute_difference_in_changes_between_members_as_percent_of_their_mean_size": 3.1}, "ωB97M-V against r²SCAN+rVV10": {"on_each_member's_sign": {"agree": 2, "disagree": 0}, "on_each_pair's_order": {"agree": 1, "disagree": 0}, "mean_difference": -0.095, "mean_absolute_difference_as_percent_of_the_mean_size": 11.9, "mean_absolute_difference_in_changes_between_members_as_percent_of_their_mean_size": 14.1}}}, {"quantity": "the energy of the fastest reaction's top on the full layer, from the reactants, in eV", "methods_and_checks": ["Plane-wave PAW DFT on slabs in the DFT code. Learned potentials proposed the structures, r²SCAN+rVV10 converged them, and any other method is a single point on those. Energies have no zero-point terms. Each member has the fastest of its searched reactions, by transition-state theory at 250 °C and 10 Pa, so the sort can change along the series. A product can fall back until its by-product leaves, or until a further step uses it up, which is assumed to take a second. An H atom that splits off an arriving molecule on a metal is assumed not to return. The layer is one packing in a small periodic cell, on an ideal slab, and a missing molecule repeats in every cell. A real layer has a range of gaps, and boundaries and dirt, and can spread aside to make room. A co-reactant can also change it, as by hydrolysing a silane's remaining ligands. So these numbers don't say whether a real film grows. No barrier in a layer has been checked against a measurement. Forty cases on layers were searched again, from another seed and with twice the effort. In r²SCAN+rVV10, 76 bound states moved by 0.06 eV on average (5% of the binding), and three were lower by 0.2 to 0.9 eV. 126 reactions' tops moved by 0.15 eV (13% of their mean distance from the gas's level): 12 were lower by 0.2 to 1.3 eV, and 14 higher by 0.2 to 1.0. So the fastest rate at 250 °C moved over a hundredfold on 17 of 75 faces. Both searches share their potentials and their rules for sites, and can miss the same path. These are calculated steps on ideal slabs, and no forecast of whether or where a film grows, even where the methods agree. A rule that we built on such steps called 22 of 50 published cases of selective deposition rightly (44%), where always saying “no selectivity” gets 25."], "members": [{"member": "amorphous Al₂O₃ with 7.2 OH per nm²", "note": "O–H* + MoO₂Cl₂ → O–MoO₂Cl* + HCl. Somewhere on its path other bonds changed too, or an inhibitor was pushed up.", "r²SCAN+rVV10": 0.99, "rev-vdW-DF2": 1.32, "optB88-vdW": 1.09, "HSE06-D3(BJ)": 0.98, "ωB97M-V": 0.95}, {"member": "amorphous SiO₂ with 4.1 OH per nm²", "note": "[C₆H₅O₃P]H* + MoO₂Cl₂ → [C₆H₅O₃P]MoO₂Cl* + HCl, where the inhibitor's group is in square brackets.", "r²SCAN+rVV10": 0.04, "rev-vdW-DF2": 0.18, "optB88-vdW": -0.06, "HSE06-D3(BJ)": 0.05, "ωB97M-V": -0.04}, {"member": "bare Mo(110)", "note": "MoO₂Cl₂ → MoO₂Cl* + Cl*, where the product has changes beyond this equation (1 O–H bond formed with the surface's H). Somewhere on its path other bonds changed too, or an inhibitor was pushed up.", "r²SCAN+rVV10": -1.7, "rev-vdW-DF2": -1.23, "optB88-vdW": -1.21}, {"member": "bare TiN(100)", "note": "MoO₂Cl₂ → MoO₂Cl* + Cl*. Its top is a constrained structure, and no saddle.", "r²SCAN+rVV10": 0.59, "rev-vdW-DF2": 0.96, "optB88-vdW": 0.76}], "agreement": {"margin": 0.1, "all methods": {"on_each_member's_sign": {"agree": 3, "disagree": 0, "too_close_to_tell": 1}, "on_each_pair's_order": {"agree": 6, "disagree": 0}}, "rev-vdW-DF2 against r²SCAN+rVV10": {"on_each_member's_sign": {"agree": 3, "disagree": 0, "too_close_to_tell": 1}, "on_each_pair's_order": {"agree": 6, "disagree": 0}, "mean_difference": 0.328, "mean_absolute_difference_as_percent_of_the_mean_size": 39.5, "mean_absolute_difference_in_changes_between_members_as_percent_of_their_mean_size": 11.9}, "optB88-vdW against r²SCAN+rVV10": {"on_each_member's_sign": {"agree": 3, "disagree": 0, "too_close_to_tell": 1}, "on_each_pair's_order": {"agree": 6, "disagree": 0}, "mean_difference": 0.165, "mean_absolute_difference_as_percent_of_the_mean_size": 25.9, "mean_absolute_difference_in_changes_between_members_as_percent_of_their_mean_size": 21.3}, "HSE06-D3(BJ) against r²SCAN+rVV10": {"on_each_member's_sign": {"agree": 1, "disagree": 0, "too_close_to_tell": 1}, "on_each_pair's_order": {"agree": 1, "disagree": 0}, "mean_difference": 0.0, "mean_absolute_difference_as_percent_of_the_mean_size": 1.9, "mean_absolute_difference_in_changes_between_members_as_percent_of_their_mean_size": 2.1}, "ωB97M-V against r²SCAN+rVV10": {"on_each_member's_sign": {"agree": 1, "disagree": 0, "too_close_to_tell": 1}, "on_each_pair's_order": {"agree": 1, "disagree": 0}, "mean_difference": -0.06, "mean_absolute_difference_as_percent_of_the_mean_size": 11.7, "mean_absolute_difference_in_changes_between_members_as_percent_of_their_mean_size": 4.2}}}, {"quantity": "the whole precursor's adsorption energy on the layer with one molecule missing, in eV", "methods_and_checks": ["Plane-wave PAW DFT on slabs in the DFT code. Learned potentials proposed the structures, r²SCAN+rVV10 converged them, and any other method is a single point on those. Energies have no zero-point terms. Each member has the fastest of its searched reactions, by transition-state theory at 250 °C and 10 Pa, so the sort can change along the series. A product can fall back until its by-product leaves, or until a further step uses it up, which is assumed to take a second. An H atom that splits off an arriving molecule on a metal is assumed not to return. The layer is one packing in a small periodic cell, on an ideal slab, and a missing molecule repeats in every cell. A real layer has a range of gaps, and boundaries and dirt, and can spread aside to make room. A co-reactant can also change it, as by hydrolysing a silane's remaining ligands. So these numbers don't say whether a real film grows. No barrier in a layer has been checked against a measurement. Forty cases on layers were searched again, from another seed and with twice the effort. In r²SCAN+rVV10, 76 bound states moved by 0.06 eV on average (5% of the binding), and three were lower by 0.2 to 0.9 eV. 126 reactions' tops moved by 0.15 eV (13% of their mean distance from the gas's level): 12 were lower by 0.2 to 1.3 eV, and 14 higher by 0.2 to 1.0. So the fastest rate at 250 °C moved over a hundredfold on 17 of 75 faces. Both searches share their potentials and their rules for sites, and can miss the same path. These are calculated steps on ideal slabs, and no forecast of whether or where a film grows, even where the methods agree. A rule that we built on such steps called 22 of 50 published cases of selective deposition rightly (44%), where always saying “no selectivity” gets 25."], "members": [{"member": "amorphous Al₂O₃ with 7.2 OH per nm²", "r²SCAN+rVV10": -1.15, "rev-vdW-DF2": -0.87, "optB88-vdW": -1.15, "HSE06-D3(BJ)": -1.3, "ωB97M-V": -1.28}, {"member": "amorphous SiO₂ with 4.1 OH per nm²", "r²SCAN+rVV10": -1.38, "rev-vdW-DF2": -1.17, "optB88-vdW": -1.42, "HSE06-D3(BJ)": -1.53, "ωB97M-V": -1.48}, {"member": "bare Mo(110)", "note": "No sound bound state of the whole precursor was found, but a pose reacted as DFT relaxed it."}, {"member": "bare TiN(100)", "note": "It binds more strongly beyond a barrier to its entry. It's held by a transfer of charge, with no bond, and so this depends on its coverage.", "r²SCAN+rVV10": -0.97, "rev-vdW-DF2": -0.78, "optB88-vdW": -1.03}], "agreement": {"margin": 0.1, "all methods": {"on_each_member's_sign": {"agree": 3, "disagree": 0}, "on_each_pair's_order": {"agree": 2, "disagree": 0, "too_close_to_tell": 1}}, "rev-vdW-DF2 against r²SCAN+rVV10": {"on_each_member's_sign": {"agree": 3, "disagree": 0}, "on_each_pair's_order": {"agree": 2, "disagree": 0, "too_close_to_tell": 1}, "mean_difference": 0.227, "mean_absolute_difference_as_percent_of_the_mean_size": 19.4, "mean_absolute_difference_in_changes_between_members_as_percent_of_their_mean_size": 22.0}, "optB88-vdW against r²SCAN+rVV10": {"on_each_member's_sign": {"agree": 3, "disagree": 0}, "on_each_pair's_order": {"agree": 3, "disagree": 0}, "mean_difference": -0.0333, "mean_absolute_difference_as_percent_of_the_mean_size": 2.9, "mean_absolute_difference_in_changes_between_members_as_percent_of_their_mean_size": 14.6}, "HSE06-D3(BJ) against r²SCAN+rVV10": {"on_each_member's_sign": {"agree": 2, "disagree": 0}, "on_each_pair's_order": {"agree": 1, "disagree": 0}, "mean_difference": -0.15, "mean_absolute_difference_as_percent_of_the_mean_size": 11.9, "mean_absolute_difference_in_changes_between_members_as_percent_of_their_mean_size": 0.0}, "ωB97M-V against r²SCAN+rVV10": {"on_each_member's_sign": {"agree": 2, "disagree": 0}, "on_each_pair's_order": {"agree": 1, "disagree": 0}, "mean_difference": -0.115, "mean_absolute_difference_as_percent_of_the_mean_size": 9.1, "mean_absolute_difference_in_changes_between_members_as_percent_of_their_mean_size": 13.0}}}, {"quantity": "the energy of the fastest reaction's top on the layer with one molecule missing, from the reactants, in eV", "methods_and_checks": ["Plane-wave PAW DFT on slabs in the DFT code. Learned potentials proposed the structures, r²SCAN+rVV10 converged them, and any other method is a single point on those. Energies have no zero-point terms. Each member has the fastest of its searched reactions, by transition-state theory at 250 °C and 10 Pa, so the sort can change along the series. A product can fall back until its by-product leaves, or until a further step uses it up, which is assumed to take a second. An H atom that splits off an arriving molecule on a metal is assumed not to return. The layer is one packing in a small periodic cell, on an ideal slab, and a missing molecule repeats in every cell. A real layer has a range of gaps, and boundaries and dirt, and can spread aside to make room. A co-reactant can also change it, as by hydrolysing a silane's remaining ligands. So these numbers don't say whether a real film grows. No barrier in a layer has been checked against a measurement. Forty cases on layers were searched again, from another seed and with twice the effort. In r²SCAN+rVV10, 76 bound states moved by 0.06 eV on average (5% of the binding), and three were lower by 0.2 to 0.9 eV. 126 reactions' tops moved by 0.15 eV (13% of their mean distance from the gas's level): 12 were lower by 0.2 to 1.3 eV, and 14 higher by 0.2 to 1.0. So the fastest rate at 250 °C moved over a hundredfold on 17 of 75 faces. Both searches share their potentials and their rules for sites, and can miss the same path. These are calculated steps on ideal slabs, and no forecast of whether or where a film grows, even where the methods agree. A rule that we built on such steps called 22 of 50 published cases of selective deposition rightly (44%), where always saying “no selectivity” gets 25."], "members": [{"member": "amorphous Al₂O₃ with 7.2 OH per nm²", "note": "O–H* + MoO₂Cl₂ → O–MoO₂Cl* + HCl.", "r²SCAN+rVV10": -0.51, "rev-vdW-DF2": -0.25, "optB88-vdW": -0.51, "HSE06-D3(BJ)": -0.61, "ωB97M-V": -0.55}, {"member": "amorphous SiO₂ with 4.1 OH per nm²", "note": "[C₆H₅O₃P]H* + MoO₂Cl₂ → [C₆H₅O₃P]MoO₂Cl* + HCl, where the inhibitor's group is in square brackets.", "r²SCAN+rVV10": -0.39, "rev-vdW-DF2": -0.23, "optB88-vdW": -0.5, "HSE06-D3(BJ)": -0.46, "ωB97M-V": -0.41}, {"member": "bare Mo(110)", "note": "MoO₂Cl₂ → MoO₂Cl* + Cl*. It's taken to have no barrier, which DFT didn't test."}, {"member": "bare TiN(100)", "note": "MoO₂Cl₂ → MoO₂Cl₂*, between the inhibitors. Its top is a constrained structure, and no saddle.", "r²SCAN+rVV10": -0.63, "rev-vdW-DF2": -0.41, "optB88-vdW": -0.69}], "agreement": {"margin": 0.1, "all methods": {"on_each_member's_sign": {"agree": 3, "disagree": 0}, "on_each_pair's_order": {"agree": 2, "disagree": 0, "too_close_to_tell": 1}}, "rev-vdW-DF2 against r²SCAN+rVV10": {"on_each_member's_sign": {"agree": 3, "disagree": 0}, "on_each_pair's_order": {"agree": 2, "disagree": 0, "too_close_to_tell": 1}, "mean_difference": 0.213, "mean_absolute_difference_as_percent_of_the_mean_size": 41.8, "mean_absolute_difference_in_changes_between_members_as_percent_of_their_mean_size": 41.7}, "optB88-vdW against r²SCAN+rVV10": {"on_each_member's_sign": {"agree": 3, "disagree": 0}, "on_each_pair's_order": {"agree": 2, "disagree": 0, "too_close_to_tell": 1}, "mean_difference": -0.0567, "mean_absolute_difference_as_percent_of_the_mean_size": 11.1, "mean_absolute_difference_in_changes_between_members_as_percent_of_their_mean_size": 45.8}, "HSE06-D3(BJ) against r²SCAN+rVV10": {"on_each_member's_sign": {"agree": 2, "disagree": 0}, "on_each_pair's_order": {"agree": 1, "disagree": 0}, "mean_difference": -0.085, "mean_absolute_difference_as_percent_of_the_mean_size": 18.9, "mean_absolute_difference_in_changes_between_members_as_percent_of_their_mean_size": 25.0}, "ωB97M-V against r²SCAN+rVV10": {"on_each_member's_sign": {"agree": 2, "disagree": 0}, "on_each_pair's_order": {"agree": 1, "disagree": 0}, "mean_difference": -0.03, "mean_absolute_difference_as_percent_of_the_mean_size": 6.7, "mean_absolute_difference_in_changes_between_members_as_percent_of_their_mean_size": 16.7}}}]}